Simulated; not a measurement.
{"formula": "Gd7LuO12", "space_group": "I2_12_12_1", "property": "orbital make-up of the electronic states", "method": {"name": "r²SCAN, with Löwdin's projections of the states", "program": "our DFT code", "known_error": "In our tests on 61 crystals, our DFT code and VASP agreed within 0.05 eV on a centre and 1 point on a share nine times in ten, but another choice of orbitals often changes a share by 10 to 60% of itself, and typically moves a centre by 0.1 eV, or by 0.3 for an early metal's d and 0.7 for a metal's p."}, "notes": ["Our DFT code projects the states on free atoms' orbitals, made orthogonal by Löwdin's method, and our own script averages over energy, so counts and shares are approximate.", "A shell's centre is the mean energy of the middle 80% of its filled states, over all its element's atoms, and its marks are the means around their 10% and 90% points. Its count includes its share of the bonds, so a formally empty shell has one too.", "What a shell has below the lowest energy that is counted, as in the 2s bands of N, O and F, is left out, so its count can be short.", "r²SCAN puts Gd's filled 4f states about 3 eV too high, and its empty ones too low.", "Energies are from the valence-band top, and states are counted down to −12 eV. A shell may have gaps between its marks, so its centre is a mean and needn't be a level. Weight in a distant band can pull a mark far out, and the centre too.", "The shares of the highest filled and the lowest empty state are means over any states that are degenerate with them. Those within 0.3 eV can differ, since a flatter band nearby can outweigh that state.", "The d shells of Gd and Lu are wide enough to take in part of the neighbours' states, so their weight in the filled states can be too high.", "r²SCAN puts Lu's filled 4f levels too high, so their centre is too shallow, and their share of the highest filled states can be too high.", "These states are calculated without spin–orbit coupling, which would split Gd 4f and Lu 4f.", "The remaining notes are on the crystal's structure and ground state.", "The gap in r²SCAN is typically 20 to 30% too narrow, by our tests.", "r²SCAN can choose the wrong magnetic order, or give one to a crystal that really has none."], "caution": "Some of these results are doubtful; see the notes after them.", "structure": {"cell": {"a": 10.739, "b": 10.742, "c": 10.755}, "sites": [["Gd", "4a", 0.0312, 0, 0.25], ["Gd", "4b", 0.25, 0.4706, 0], ["Gd", "4b", 0.25, 0.9683, 0], ["Gd", "4c", 0, 0.25, 0.0297], ["Gd", "4c", 0, 0.25, 0.5332], ["Gd", "8d", 0.2471, 0.2494, 0.7518], ["Lu", "4a", 0.5324, 0, 0.25], ["O", "8d", 0.1049, 0.3543, 0.877], ["O", "8d", 0.1107, 0.1518, 0.3794], ["O", "8d", 0.1169, 0.1055, 0.6537], ["O", "8d", 0.1215, 0.3906, 0.1502], ["O", "8d", 0.1498, 0.38, 0.6121], ["O", "8d", 0.1508, 0.1209, 0.1084]], "relaxed_in": "r²SCAN", "starting_structure": "a guess, made by putting other elements into another crystal's structure, and relaxing or resizing it with learned potentials"}, "values": {"filled_shells": {"Gd 5d": {"electrons_per_atom": 1.2, "centre_eV": -2.15, "lower_mark_eV": -3.0, "upper_mark_eV": -0.9}, "Gd 4f": {"electrons_per_atom": 7.1, "centre_eV": -1.96, "lower_mark_eV": -2.4, "upper_mark_eV": -1.2}, "Lu 5d": {"electrons_per_atom": 1.2, "centre_eV": -2.12, "lower_mark_eV": -3.0, "upper_mark_eV": -0.9}, "Lu 4f": {"electrons_per_atom": 14.0, "centre_eV": -1.56, "lower_mark_eV": -2.0, "upper_mark_eV": -1.0}, "O 2p": {"electrons_per_atom": 4.9, "centre_eV": -1.63, "lower_mark_eV": -2.8, "upper_mark_eV": -0.4}}, "shares_within_0.3_eV_of_the_valence_band_top_percent": {"O 2p": 77, "Gd 4f": 14, "Lu 4f": 4, "Gd 5d": 2, "the rest": 3}, "shares_within_0.3_eV_of_the_conduction_band_bottom_percent": {"Gd 4f": 19, "Gd 5d": 19, "O 2p": 6, "Lu 5d": 1, "the rest": 54}, "shares_of_the_highest_filled_state_percent": {"O 2p": 79, "Gd 4f": 17, "Gd 5d": 1, "the rest": 3}, "shares_of_the_lowest_empty_state_percent": {"Gd 5d": 17, "Gd 4f": 14, "O 2p": 5, "Lu 5d": 1, "the rest": 63}, "other_spins_edge_below_the_valence_band_top_eV": 0.06, "other_spins_edge_above_the_conduction_band_bottom_eV": 0.2, "top_and_bottom_have_opposite_spins": false}, "ground_state": {"method": "r²SCAN", "program": "our DFT code", "energy_above_hull_meV_per_atom": 4, "magnetic_order": "ferrimagnetic"}, "notes_on_the_results": {"notes": ["The rest of the states lies in shells that aren't named, such as most elements' outer s, or in no orbital, as between the atoms. At the conduction-band bottom it is so large that the named shells are a poor description. Most metals' empty p shells aren't projected on, so their neighbours' counts and shares take in part of that weight."]}, "run_times": {"this_property": ["Our DFT code, r²SCAN single point with density of states (40 atoms, 4×4×4 k-mesh, 8×8×8 k-mesh for the density of states, spin-polarised): 27 min on 16 vCPUs (AMD EPYC)."]}}